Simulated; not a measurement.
{"material": "Fm-3m VH₂(111) on P6₃/mmc Al₅C₃N(0001)", "family": "metals on semiconductors and insulators", "design": {"substrate": "Al5C3N", "film": "VH2", "fit": 1}, "method": "One abrupt interface between two stoichiometric slabs in vacuum, at 0 K, with the film strained to the substrate. Indices are on the axes of each space group's standard setting. Each crystal was relaxed beforehand in r²SCAN+rVV10 in VASP. The learned potential PET-MAD ranked its faces and endings, and with D3 chose the arrangement, and but for magnetic metals and some other magnets set the film's thinning and inner displacements and each slab's far face, which DFT holds as they are. r²SCAN+rVV10 in our DFT code (PAW, 480 eV, dipole correction) relaxed up to 6 Å on each side of the interface, and the same atoms of each slab alone, for up to three pairs of endings. The values are those of the pair with the highest work of separation less the cost of its two cuts, which is the potential's less what the bare slabs gain in DFT. Band edges are those of the unstrained bulk crystals in HSE06, plus any spin–orbit shift from r²SCAN in VASP, lined up by the atoms' potentials in each slab's middle, and followed to the interface along any field there.", "check_against_measurements": {"summary": "The barriers were compared with published measurements on 249 pairs, whatever face was measured and with a pair's two barriers related by its measured gap, and were 0.45 eV off for electrons and 0.53 for holes (root mean square), with the largest misses on wide gaps. Their differences between two substrates under one metal beat predicting none, though for electrons only narrowly without the gaps of over 5 eV, but those between two metals on one substrate didn't: they were 0.44 eV off against 0.38, though 70% of those measured at 0.2 eV or more had the right sign. The works were compared with those of 62 pairs, mostly from liquid drops on ceramics or glass and then raised by 28% (the median by which the solid metals' calculated surface energies exceed their liquids' measured surface tensions), and were 0.76 J/m² too high on average, most of all on nitrides, SiC and diamond, and their differences were worse than predicting none (1.04 against 0.54 J/m²). The dipole is unchecked. Where two metals' barriers were calculated to differ by 0.65 eV or more, the measured difference was typically a third of that, so a ranking of metals is the calculation's, and may not hold in real contacts. The 25 electron barriers that were calculated at 0.6 eV or less, with 1.5 eV or more for holes, were 0.5 eV too low on average. About a fifth of the library was added after this comparison: most of its magnets, ordered alloys and semimetals, every crystal of over 24 atoms, and those with Pr, Nd or a noble gas. Eleven electron barriers with those metals, seven of them Cr's, were then 0.77 eV off, or 0.43 without Cr on BN, which was 2.2 eV too low. Three more were stopped unfinished.", "properties": {"electron barrier": {"bar": "missed, with an error in a change of substrate of 0.63 eV, against a bar of 0.40 and 1.31 for predicting no change", "least_change_taken_as_resolved": "0.65 eV"}, "hole barrier": {"bar": "missed, with an error in a change of substrate of 0.80 eV, against a bar of 0.40 and 1.71 for predicting no change", "least_change_taken_as_resolved": "0.8 eV"}}, "failed": {"a barrier's change between two metals on one substrate": "an error of 0.44 eV, against a bar of 0.40 and 0.38 for predicting no change", "work of separation": "an error in a change of 1.04 J/m², against a bar of 0.45 and 0.54 for predicting no change"}}, "known_limit": "Against measurements of liquid metals on crystals with a gap, this method's works of separation did worse than predicting no change. They are those of ideal, clean faces, and can be many times the measured ones, above all on diamond, SiC and nitrides.", "warnings": ["VH₂ is taken to have no magnetic order, and so has no spin here, whether or not r²SCAN would give it a moment.", "Nothing tests how far the two crystals would react in time, or whether this interface could be grown. Other faces, endings or oxygen contents can give very different values."], "substrate": {"formula": "Al5C3N", "space_group": "P6_3/mmc", "lattice_lengths_A": [3.322, 3.322, 20.757], "face": "(0001)", "cells_in_the_ending": 1, "outer_planes_before_relaxing": "AlC, Al at 2.2 Å", "on_the_relaxed_bare_face": "each element's outermost atom lies at a depth of 0.0 Å for Al, 0.2 Å for C and 8.4 Å for N", "hse06_gap_eV": 2.3, "r2scan_rvv10_gap_without_spin_orbit_coupling_eV": 1.8, "spin_orbit_coupling_included": false, "bare_ionisation_energy_eV": 4.83, "bare_electron_affinity_eV": 2.53}, "film": {"formula": "VH2", "space_group": "Fm-3m", "lattice_lengths_A": [4.182, 4.182, 4.182], "face": "(111)", "cells_in_the_ending": 1, "outer_planes_before_relaxing": "H, V at 0.6 Å, H at 1.2 Å, H at 2.4 Å", "on_the_relaxed_bare_face": "each element's outermost atom lies at a depth of 0.0 Å for H and 0.8 Å for V", "note": "The lattice lengths are the unstrained crystal's, and the bare levels the strained film's.", "bare_work_function_eV": 4.56}, "fit": "9 cells of VH₂(111) on 7 of Al₅C₃N(0001), with [1-10] along [5-4-10], in 66.9 Å² and 234 atoms; the film is strained by −0.9% and −0.9% in the plane and +0.4% along its normal", "values": {"electron_barrier_eV": 0.96, "hole_barrier_eV": 1.35, "work_of_separation_J_per_m2": 0.6, "shortest_distance_across_A": 1.96, "interface_dipole_eV": 1.07}, "standard_errors": {}, "definitions": {"electron_barrier_eV": "The substrate's conduction edge less the Fermi level.", "hole_barrier_eV": "The Fermi level less the substrate's valence edge.", "work_of_separation_J_per_m2": "The energy to part the interface into two relaxed slabs, with the film still strained.", "shortest_distance_across_A": "The shortest distance between an atom of the substrate and one of the film.", "interface_dipole_eV": "How far joining raises the film's levels against the substrate's, from where a common vacuum level puts them."}, "search": ["the learned potential PET-MAD, with D3's dispersion, relaxed 32 placings of 2 pairs of endings, and has a work of separation of 0.94 J/m² for this one", "Al₅C₃N ends, before relaxing and in one cell of its face, in AlC, Al at 2.2 Å", "VH₂ ends, before relaxing and in one cell of its face, in H, V at 0.6 Å, H at 1.2 Å, H at 2.4 Å"], "other_endings": ["in the same DFT with Al₅C₃N ending in AlN, AlC at 2.1 Å, which ranks 0.23 J/m² behind: electron barrier 1.13 eV, hole barrier 1.18 eV, dipole +0.46 eV and work of separation 0.37 J/m², with a bare ionisation energy of 5.27 eV for Al₅C₃N and H–Al nearest across (its joined cell's furthest atom, of H, moved 0.18 Å)"], "bonding": "shortest distance across 1.96 Å (H–Al, the film's atom first); contacts within 1.17 times their covalent radii and 0.7 Å of both atoms' shortest: V–C 1.5 per nm² at 2.38 Å, V–Al 10.5 per nm² at 2.77–2.88 Å", "structure": {"cell_A": [[-1.661, 8.631, 0.0], [-6.645, -5.754, 0.0], [0.0, 0.0, 43.2]], "symbols": "Al N Al C Al C Al C Al Al N Al C Al C Al C Al Al N Al C Al C Al C Al Al N Al C Al C Al C Al Al N Al C Al C Al C Al Al N Al C Al C Al C Al Al N Al C Al C Al C Al Al N Al C Al C Al C Al Al N Al C Al C Al C Al Al N Al C Al C Al C Al Al N Al C Al C Al C Al Al N Al C Al C Al C Al Al N Al C Al C Al C Al Al N Al C Al C Al C Al H V H H V H H V H H V H H V H H V H H V H H V H H V H H V H H V H H V H H V H H V H H V H H V H H V H H V H H V H H V H H V H H V H H V H H V H H V H H V H H V H H V H H V H H V H H V H H V H H V H H V H H V H H V H", "substrate_atoms": 126, "positions_from_the_learned_potential_A": [[-3.32, -1.92, 7.15], [-4.98, -2.88, 7.01], [-4.98, -2.88, 9.04], [-3.32, -1.92, 9.36], [-3.32, -1.92, 11.27], [-4.98, -2.88, 12.26], [-4.98, -0.96, 13.25], [-4.98, -0.96, 15.17], [-4.98, -2.88, 15.46], [-4.98, -0.96, 17.45], [-4.98, -2.88, 17.45], [-4.98, -2.88, 19.44], [-4.98, -0.96, 19.73], [-4.98, -0.95, 21.64], [-4.99, -2.87, 22.64], [-3.35, -1.93, 23.63], [-3.37, -1.96, 25.55], [-5.04, -2.88, 25.76], [-4.98, 0.96, 7.15], [-6.64, -0.0, 7.01], [-6.64, -0.0, 9.04], [-4.98, 0.96, 9.36], [-4.98, 0.96, 11.27], [-6.64, 0.0, 12.26], [-6.64, 1.92, 13.25], [-6.64, 1.92, 15.17], [-6.64, 0.0, 15.46], [-6.64, 1.92, 17.45], [-6.64, 0.0, 17.45], [-6.64, 0.0, 19.44], [-6.64, 1.92, 19.73], [-6.64, 1.92, 21.64], [-6.65, 0.02, 22.65], [-4.99, 0.96, 23.65], [-4.99, 0.96, 25.58], [-6.67, 0.05, 25.81], [-1.66, 0.96, 7.15], [-3.32, -0.0, 7.01], [-3.32, -0.0, 9.04], [-1.66, 0.96, 9.36], [-1.66, 0.96, 11.27], [-3.32, 0.0, 12.26], [-3.32, 1.92, 13.25], [-3.32, 1.92, 15.17], [-3.32, 0.0, 15.46], [-3.32, 1.92, 17.45], [-3.32, 0.0, 17.45], [-3.32, 0.0, 19.44], [-3.32, 1.92, 19.73], [-3.33, 1.92, 21.64], [-3.33, -0.01, 22.65], [-1.68, 0.93, 23.61], [-1.68, 0.91, 25.53], [-3.35, -0.04, 25.81], [-3.32, 3.83, 7.15], [-4.98, 2.87, 7.01], [-4.98, 2.87, 9.04], [-3.32, 3.83, 9.36], [-3.32, 3.84, 11.27], [-4.98, 2.88, 12.26], [-4.98, 4.8, 13.25], [-4.98, 4.8, 15.17], [-4.98, 2.88, 15.46], [-4.98, 4.8, 17.45], [-4.98, 2.88, 17.45], [-4.98, 2.88, 19.44], [-4.98, 4.8, 19.73], [-4.97, 4.8, 21.64], [-4.97, 2.87, 22.65], [-3.3, 3.82, 23.63], [-3.27, 3.82, 25.55], [-4.93, 2.87, 25.81], [-6.64, 3.83, 7.15], [-8.3, 2.87, 7.01], [-8.3, 2.87, 9.04], [-6.64, 3.83, 9.36], [-6.64, 3.84, 11.27], [0.0, 0.0, 12.26], [-6.64, -3.84, 13.25], [-6.64, -3.84, 15.17], [0.0, 0.0, 15.46], [-6.64, -3.84, 17.45], [0.0, 0.0, 17.45], [0.0, 0.0, 19.44], [-6.64, -3.84, 19.73], [-6.64, -3.84, 21.65], [-6.64, -5.75, 22.65], [-6.61, 3.84, 23.61], [-6.6, 3.85, 25.54], [-6.62, -5.7, 25.76], [-6.64, -1.92, 7.15], [-1.66, 2.87, 7.01], [-1.66, 2.87, 9.04], [-6.64, -1.92, 9.36], [-6.64, -1.92, 11.27], [-1.66, 2.88, 12.26], [-1.66, 4.8, 13.25], [-1.66, 4.8, 15.17], [-1.66, 2.88, 15.46], [-1.66, 4.8, 17.45], [-1.66, 2.88, 17.45], [-1.66, 2.88, 19.44], [-1.66, 4.8, 19.73], [-1.67, 4.8, 21.64], [-1.66, 2.87, 22.64], [-6.66, -1.89, 23.61], [-6.68, -1.88, 25.53], [-1.63, 2.83, 25.76], [-1.66, 6.71, 7.15], [-3.32, 5.75, 7.01], [-3.32, 5.75, 9.04], [-1.66, 6.71, 9.36], [-1.66, 6.71, 11.27], [-3.32, 5.75, 12.26], [-1.66, -0.96, 13.25], [-1.66, -0.96, 15.17], [-3.32, 5.75, 15.46], [-1.66, -0.96, 17.45], [-3.32, 5.75, 17.45], [-3.32, 5.75, 19.44], [-1.66, -0.96, 19.73], [-1.66, -0.97, 21.64], [-3.32, 5.76, 22.67], [-1.66, 6.75, 23.63], [-1.68, 6.78, 25.55], [-3.33, 5.76, 25.81], [-4.43, 2.56, 36.19], [-4.98, 0.96, 35.41], [-3.32, 1.28, 34.87], [-4.98, 0.97, 33.67], [-3.32, 1.29, 33.05], [-4.43, 2.57, 32.44], [-3.35, 1.3, 31.23], [-4.46, 2.57, 30.58], [-4.99, 0.97, 29.91], [-4.58, 2.58, 28.77], [-4.99, 0.97, 27.98], [-3.32, 1.4, 27.56], [-4.98, 5.44, 36.19], [-5.53, 3.84, 35.41], [-3.87, 4.16, 34.87], [-5.54, 3.85, 33.67], [-3.88, 4.17, 33.05], [-4.98, 5.45, 32.44], [-3.9, 4.15, 31.25], [-5.02, 5.45, 30.67], [-5.56, 3.86, 30.01], [-5.05, 5.42, 28.9], [-5.75, 3.87, 28.19], [-4.06, 4.36, 27.72], [-3.87, -0.31, 36.19], [-4.43, -1.91, 35.41], [-2.77, -1.59, 34.87], [-4.43, -1.9, 33.67], [-2.77, -1.58, 33.05], [-3.88, -0.31, 32.44], [-2.78, -1.56, 31.25], [-3.87, -0.28, 30.58], [-4.41, -1.89, 30.0], [-3.8, -0.19, 28.78], [-4.2, -1.84, 28.17], [-2.52, -1.53, 27.73], [-2.21, 4.48, 36.19], [-2.76, 2.88, 35.41], [-1.11, 3.2, 34.87], [-2.77, 2.89, 33.67], [-1.11, 3.21, 33.05], [-2.21, 4.49, 32.44], [-1.09, 3.19, 31.25], [-2.21, 4.46, 30.67], [-2.8, 2.9, 30.0], [-2.18, 4.44, 28.9], [-2.96, 3.07, 28.16], [-1.25, 3.1, 27.64], [-2.76, 7.36, 36.19], [-3.32, 5.76, 35.41], [-1.66, 6.08, 34.87], [-3.32, 5.77, 33.67], [-1.66, 6.09, 33.05], [-2.77, 7.37, 32.44], [-1.64, 6.08, 31.25], [-2.75, 7.39, 30.67], [-3.32, 5.77, 30.26], [-2.76, 7.42, 28.9], [-3.33, 5.76, 28.55], [-1.75, 5.83, 27.73], [-1.66, 1.6, 36.19], [-2.21, 0.01, 35.41], [-0.55, 0.33, 34.87], [-2.21, 0.01, 33.67], [-0.55, 0.33, 33.05], [-1.66, 1.61, 32.44], [-0.55, 0.36, 31.25], [-1.69, 1.62, 30.63], [-2.2, 0.02, 30.01], [-1.73, 1.75, 28.84], [-2.1, 0.17, 28.2], [-0.41, 0.26, 27.64], [-6.64, 0.65, 36.19], [-7.19, -0.95, 35.41], [-5.53, -0.63, 34.87], [-7.2, -0.94, 33.67], [-5.54, -0.62, 33.05], [-6.64, 0.65, 32.44], [-5.52, -0.61, 31.23], [-6.63, 0.63, 30.58], [-7.2, -0.97, 30.02], [-6.59, 0.52, 28.78], [-7.12, -1.14, 28.2], [-5.45, -0.69, 27.56], [-7.19, 3.52, 36.19], [-7.75, 1.92, 35.41], [-6.09, 2.24, 34.87], [-7.75, 1.93, 33.67], [-6.09, 2.25, 33.05], [-7.2, 3.53, 32.44], [-6.09, 2.23, 31.23], [-7.2, 3.5, 30.62], [-7.75, 1.9, 30.0], [-7.3, 3.41, 28.84], [-7.82, 1.68, 28.17], [-6.19, 2.2, 27.56], [-6.09, -2.23, 36.19], [-6.64, -3.83, 35.41], [-4.98, -3.51, 34.87], [-6.64, -3.82, 33.67], [-4.98, -3.5, 33.05], [-6.09, -2.22, 32.44], [-5.01, -3.51, 31.24], [-6.07, -2.21, 30.63], [-6.65, -3.82, 30.1], [-5.94, -2.26, 28.85], [-6.66, -3.83, 28.37], [-5.02, -3.34, 27.64]], "relaxed_positions_A": [[-3.32, -1.92, 7.15], [-4.98, -2.88, 7.01], [-4.98, -2.88, 9.04], [-3.32, -1.92, 9.36], [-3.32, -1.92, 11.27], [-4.98, -2.88, 12.26], [-4.98, -0.96, 13.25], [-4.98, -0.96, 15.17], [-4.98, -2.88, 15.46], [-4.98, -0.96, 17.45], [-4.98, -2.88, 17.45], [-4.98, -2.88, 19.44], [-4.98, -0.96, 19.73], [-4.98, -0.94, 21.65], [-4.99, -2.87, 22.62], [-3.36, -1.92, 23.63], [-3.37, -1.94, 25.55], [-5.02, -2.88, 25.83], [-4.98, 0.96, 7.15], [-6.64, -0.0, 7.01], [-6.64, -0.0, 9.04], [-4.98, 0.96, 9.36], [-4.98, 0.96, 11.27], [-6.64, 0.0, 12.26], [-6.64, 1.92, 13.25], [-6.64, 1.92, 15.17], [-6.64, 0.0, 15.46], [-6.64, 1.92, 17.45], [-6.64, 0.0, 17.45], [-6.64, 0.0, 19.44], [-6.64, 1.92, 19.73], [-6.63, 1.91, 21.65], [-6.64, 0.01, 22.64], [-4.98, 0.96, 23.69], [-4.99, 0.96, 25.63], [-6.68, 0.03, 25.89], [-1.66, 0.96, 7.15], [-3.32, -0.0, 7.01], [-3.32, -0.0, 9.04], [-1.66, 0.96, 9.36], [-1.66, 0.96, 11.27], [-3.32, 0.0, 12.26], [-3.32, 1.92, 13.25], [-3.32, 1.92, 15.17], [-3.32, 0.0, 15.46], [-3.32, 1.92, 17.45], [-3.32, 0.0, 17.45], [-3.32, 0.0, 19.44], [-3.32, 1.92, 19.73], [-3.33, 1.91, 21.65], [-3.33, 0.0, 22.64], [-1.68, 0.94, 23.61], [-1.68, 0.93, 25.53], [-3.34, -0.04, 25.89], [-3.32, 3.83, 7.15], [-4.98, 2.87, 7.01], [-4.98, 2.87, 9.04], [-3.32, 3.83, 9.36], [-3.32, 3.84, 11.27], [-4.98, 2.88, 12.26], [-4.98, 4.8, 13.25], [-4.98, 4.8, 15.17], [-4.98, 2.88, 15.46], [-4.98, 4.8, 17.45], [-4.98, 2.88, 17.45], [-4.98, 2.88, 19.44], [-4.98, 4.8, 19.73], [-4.98, 4.8, 21.65], [-4.98, 2.87, 22.64], [-3.3, 3.81, 23.63], [-3.27, 3.82, 25.55], [-4.94, 2.9, 25.89], [-6.64, 3.83, 7.15], [-8.3, 2.87, 7.01], [-8.3, 2.87, 9.04], [-6.64, 3.83, 9.36], [-6.64, 3.84, 11.27], [0.0, 0.0, 12.26], [-6.64, -3.84, 13.25], [-6.64, -3.84, 15.17], [0.0, 0.0, 15.46], [-6.64, -3.84, 17.45], [0.0, 0.0, 17.45], [0.0, 0.0, 19.44], [-6.64, -3.84, 19.73], [-6.64, -3.83, 21.64], [-6.64, -5.75, 22.62], [-6.62, 3.84, 23.61], [-6.61, 3.84, 25.53], [-6.64, -5.71, 25.82], [-6.64, -1.92, 7.15], [-1.66, 2.87, 7.01], [-1.66, 2.87, 9.04], [-6.64, -1.92, 9.36], [-6.64, -1.92, 11.27], [-1.66, 2.88, 12.26], [-1.66, 4.8, 13.25], [-1.66, 4.8, 15.17], [-1.66, 2.88, 15.46], [-1.66, 4.8, 17.45], [-1.66, 2.88, 17.45], [-1.66, 2.88, 19.44], [-1.66, 4.8, 19.73], [-1.67, 4.8, 21.65], [-1.66, 2.87, 22.62], [-6.66, -1.89, 23.61], [-6.66, -1.89, 25.53], [-1.63, 2.85, 25.83], [-1.66, 6.71, 7.15], [-3.32, 5.75, 7.01], [-3.32, 5.75, 9.04], [-1.66, 6.71, 9.36], [-1.66, 6.71, 11.27], [-3.32, 5.75, 12.26], [-1.66, -0.96, 13.25], [-1.66, -0.96, 15.17], [-3.32, 5.75, 15.46], [-1.66, -0.96, 17.45], [-3.32, 5.75, 17.45], [-3.32, 5.75, 19.44], [-1.66, -0.96, 19.73], [-1.66, -0.96, 21.65], [-3.32, 5.76, 22.66], [-1.65, 6.75, 23.63], [-1.67, 6.77, 25.55], [-3.32, 5.76, 25.88], [-4.44, 2.53, 36.35], [-4.99, 0.94, 35.57], [-3.33, 1.26, 35.03], [-4.99, 0.94, 33.83], [-3.33, 1.26, 33.21], [-4.44, 2.54, 32.6], [-3.34, 1.28, 31.37], [-4.44, 2.55, 30.71], [-4.99, 0.96, 30.02], [-4.56, 2.54, 28.9], [-4.99, 0.97, 28.02], [-3.26, 1.37, 27.64], [-4.99, 5.41, 36.35], [-5.54, 3.81, 35.57], [-3.89, 4.13, 35.03], [-5.55, 3.82, 33.83], [-3.89, 4.14, 33.21], [-4.99, 5.42, 32.6], [-3.89, 4.13, 31.41], [-5.0, 5.43, 30.84], [-5.55, 3.84, 30.17], [-5.01, 5.43, 29.04], [-5.68, 3.87, 28.4], [-4.03, 4.36, 27.79], [-3.88, -0.34, 36.35], [-4.44, -1.94, 35.57], [-2.78, -1.62, 35.03], [-4.44, -1.93, 33.83], [-2.78, -1.61, 33.21], [-3.89, -0.33, 32.6], [-2.79, -1.57, 31.41], [-3.89, -0.31, 30.71], [-4.42, -1.91, 30.15], [-3.84, -0.19, 28.91], [-4.24, -1.86, 28.35], [-2.53, -1.56, 27.78], [-2.22, 4.45, 36.35], [-2.78, 2.85, 35.57], [-1.12, 3.17, 35.03], [-2.78, 2.86, 33.83], [-1.12, 3.18, 33.21], [-2.23, 4.46, 32.6], [-1.1, 3.18, 31.4], [-2.21, 4.46, 30.84], [-2.8, 2.89, 30.14], [-2.2, 4.47, 29.04], [-2.92, 3.02, 28.34], [-1.23, 3.13, 27.73], [-2.78, 7.33, 36.35], [-3.33, 5.73, 35.57], [-1.67, 6.05, 35.03], [-3.33, 5.74, 33.83], [-1.67, 6.06, 33.21], [-2.78, 7.34, 32.6], [-1.64, 6.08, 31.41], [-2.77, 7.37, 30.83], [-3.33, 5.75, 30.37], [-2.76, 7.4, 29.04], [-3.32, 5.77, 28.65], [-1.75, 5.86, 27.78], [-1.67, 1.58, 36.35], [-2.22, -0.02, 35.57], [-0.56, 0.3, 35.03], [-2.23, -0.01, 33.83], [-0.57, 0.31, 33.21], [-1.67, 1.58, 32.6], [-0.56, 0.34, 31.39], [-1.68, 1.61, 30.75], [-2.21, 0.01, 30.16], [-1.73, 1.73, 28.96], [-2.13, 0.1, 28.4], [-0.43, 0.28, 27.73], [-6.65, 0.62, 36.35], [-7.21, -0.98, 35.57], [-5.55, -0.66, 35.03], [-7.21, -0.97, 33.83], [-5.55, -0.65, 33.21], [-6.66, 0.62, 32.6], [-5.53, -0.63, 31.37], [-6.63, 0.64, 30.72], [-7.2, -0.97, 30.18], [-6.57, 0.56, 28.91], [-7.16, -1.07, 28.41], [-5.5, -0.73, 27.65], [-7.21, 3.49, 36.35], [-7.76, 1.9, 35.57], [-6.1, 2.21, 35.03], [-7.76, 1.9, 33.83], [-6.1, 2.22, 33.21], [-7.21, 3.5, 32.6], [-6.09, 2.23, 31.38], [-7.2, 3.5, 30.75], [-7.75, 1.9, 30.14], [-7.29, 3.42, 28.96], [-7.8, 1.75, 28.34], [-6.2, 2.26, 27.64], [-6.1, -2.26, 36.35], [-6.65, -3.86, 35.57], [-4.99, -3.54, 35.03], [-6.66, -3.85, 33.83], [-5.0, -3.53, 33.21], [-6.1, -2.25, 32.6], [-5.01, -3.53, 31.4], [-6.08, -2.24, 30.76], [-6.65, -3.84, 30.23], [-5.96, -2.23, 28.97], [-6.66, -3.81, 28.51], [-5.0, -3.37, 27.74]], "largest_force_eV_per_A": 0.059}, "run_times": ["structure search with the learned potential PET-MAD and D3 (234 atoms): 476 s on 16 vCPUs (AMD EPYC).", "r²SCAN+rVV10 potentials and edges of a bulk crystal in our DFT code (18 atoms): 10 s on 16 vCPUs (AMD EPYC).", "HSE06 band edges of a bulk crystal in our DFT code (18 atoms): 8 s on 16 vCPUs (AMD EPYC).", "r²SCAN+rVV10 relaxation of a slab in our DFT code, 5 runs (108 to 234 atoms): 63 to 1,074 s each on 16 vCPUs (Intel Xeon).", "r²SCAN+rVV10 single point of a slab in our DFT code, 5 runs (108 to 234 atoms): 50 to 380 s each on 16 vCPUs (AMD EPYC, Intel Xeon)."]}